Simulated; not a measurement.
{"material": "amorphous La₄₉Si₃₉Al₁₂ oxynitride with 31% N", "family": "silicate, aluminate and oxynitride glasses", "design": {"Al": 12, "Mg": 0, "Sr": 0, "La": 49, "Y": 0, "Sc": 0, "Ta": 0, "Ti": 0, "nitrogen": 31}, "nominal_atomic_percent": {"La": 19.86, "Si": 15.8, "Al": 4.86, "O": 41.04, "N": 18.44}, "method": "One small cell of this glass, which a learned potential quenched from the melt. r²SCAN in the DFT code relaxed the atoms without spin, in a cell whose volume the potential had set, and HSE06 was run on the result. A gap lies between a cell's highest filled and lowest empty levels at Γ, so tail and defect states count. The formation energy is from the elements' crystals and O₂ and N₂ molecules, with no correction. The quench is many orders of magnitude faster than any real melt's, and the glass has no hydrogen or pores, so a deposited film may be denser or lighter. This composition may crystallise, unmix or lose nitrogen when it is really melted.", "check_against_measurements": "None of these values has been checked against measurements.", "atoms_in_the_cell": {"Al": 4, "La": 16, "N": 14, "O": 33, "Si": 12}, "shows_crystalline_order": false, "formation_energy_ev_per_atom": -2.756, "r2scan_gap_ev": 3.106, "hse06_gap_ev": 3.977, "relaxation": {"converged": true, "steps": 15, "energy_change_ev": -0.274, "largest_force_left_ev_per_angstrom": 0.042}, "structure_from_the_learned_potential": {"cubic_cell_side_angstrom": 10.491, "positions_angstrom": {"Al": [[9.4, 3.451, 10.129], [6.872, 10.017, 6.859], [5.846, 4.631, 5.631], [4.443, 8.766, 5.309]], "La": [[0.751, 6.667, 0.178], [6.031, 7.008, 7.636], [2.43, 1.558, 4.675], [7.201, 6.635, 0.652], [6.722, 9.865, 2.826], [2.46, 8.459, 7.809], [9.315, 1.818, 6.655], [9.523, 7.898, 5.446], [1.932, 2.074, 1.074], [5.161, 10.149, 9.826], [8.327, 3.749, 2.972], [4.098, 4.957, 2.24], [6.357, 3.448, 9.456], [3.217, 4.122, 8.065], [2.587, 8.961, 2.398], [8.922, 0.156, 10.231]], "N": [[5.155, 5.569, 10.062], [3.644, 7.313, 6.122], [10.259, 5.374, 4.437], [6.179, 1.892, 3.179], [8.104, 7.7, 3.318], [5.047, 9.791, 6.786], [6.369, 5.591, 2.745], [3.12, 7.063, 1.065], [9.118, 10.042, 2.39], [4.346, 8.079, 9.083], [2.642, 0.623, 7.188], [9.285, 7.998, 0.563], [4.636, 1.889, 5.647], [0.379, 7.715, 2.881]], "O": [[0.134, 0.606, 8.305], [8.543, 2.644, 8.805], [3.359, 9.726, 4.346], [0.766, 2.969, 5.798], [6.81, 6.111, 5.348], [2.238, 0.009, 9.859], [10.181, 10.203, 4.997], [7.368, 10.406, 8.501], [6.638, 1.272, 0.638], [7.966, 5.897, 8.582], [10.267, 4.85, 9.41], [7.187, 0.775, 5.579], [7.642, 8.502, 6.483], [1.914, 2.522, 9.105], [9.454, 1.922, 3.83], [2.749, 3.042, 2.927], [4.719, 3.0, 0.9], [1.105, 0.52, 2.838], [2.597, 6.129, 9.075], [4.234, 4.897, 4.906], [10.152, 2.187, 0.578], [8.117, 4.177, 0.645], [6.962, 3.337, 5.212], [6.422, 8.865, 0.847], [1.894, 5.23, 6.202], [9.721, 4.634, 6.9], [2.344, 6.281, 3.823], [4.307, 0.481, 1.644], [10.359, 7.028, 7.797], [0.754, 5.132, 1.901], [5.573, 8.061, 4.08], [4.876, 1.701, 8.366], [5.441, 4.64, 7.342]], "Si": [[0.41, 4.551, 5.738], [6.14, 1.918, 4.879], [6.722, 6.822, 3.835], [9.362, 8.32, 2.244], [5.406, 1.744, 1.677], [0.742, 6.068, 3.235], [3.081, 5.998, 5.276], [9.521, 5.677, 8.166], [1.726, 0.953, 8.587], [4.34, 0.893, 7.006], [3.907, 6.745, 10.06], [10.049, 0.43, 3.501]]}}, "structure_relaxed_by_dft": {"cubic_cell_side_angstrom": 10.491, "positions_angstrom": {"Al": [[9.306, 3.558, 10.062], [6.861, 9.994, 6.731], [5.865, 4.6, 5.626], [4.44, 8.752, 5.304]], "La": [[0.877, 6.738, 0.199], [6.042, 6.969, 7.613], [2.286, 1.528, 4.801], [7.228, 6.676, 0.605], [6.752, 9.874, 2.844], [2.462, 8.402, 7.84], [9.208, 1.626, 6.822], [9.472, 7.741, 5.364], [1.647, 2.406, 1.307], [5.011, 10.131, 9.861], [8.189, 3.558, 2.826], [4.115, 4.966, 2.226], [6.276, 3.39, 9.473], [3.163, 3.996, 8.053], [2.61, 9.024, 2.384], [8.83, 10.385, 10.267]], "N": [[5.189, 5.481, 10.105], [3.665, 7.292, 6.102], [10.335, 5.243, 4.312], [6.092, 1.924, 3.144], [8.094, 7.663, 3.254], [5.039, 9.768, 6.807], [6.361, 5.557, 2.703], [3.247, 7.137, 1.035], [9.15, 9.987, 2.393], [4.43, 7.997, 9.057], [2.604, 0.626, 7.257], [9.362, 8.002, 0.535], [4.564, 1.868, 5.666], [0.402, 7.609, 2.831]], "O": [[0.136, 0.611, 8.493], [8.492, 2.869, 8.667], [3.336, 9.722, 4.375], [0.582, 3.033, 6.102], [6.843, 6.076, 5.318], [2.3, 10.27, 9.837], [10.203, 10.116, 5.0], [7.647, 0.114, 8.172], [6.537, 1.428, 0.586], [8.098, 6.258, 8.619], [10.27, 4.938, 9.41], [7.07, 0.663, 5.364], [7.625, 8.473, 6.37], [1.994, 2.422, 9.303], [9.481, 1.872, 3.833], [2.659, 3.032, 3.163], [4.446, 2.918, 0.951], [1.106, 0.535, 2.857], [2.672, 6.022, 9.102], [4.294, 4.912, 4.857], [9.901, 2.348, 0.684], [8.029, 4.318, 0.554], [6.921, 3.264, 5.212], [6.706, 9.104, 0.637], [1.938, 5.193, 6.157], [9.764, 5.233, 6.803], [2.405, 6.25, 3.796], [4.403, 0.321, 1.674], [0.127, 7.275, 8.125], [1.029, 5.047, 1.83], [5.581, 8.049, 4.048], [4.862, 1.653, 8.376], [5.432, 4.611, 7.327]], "Si": [[0.386, 4.601, 5.755], [6.042, 1.896, 4.847], [6.708, 6.777, 3.804], [9.409, 8.272, 2.216], [5.294, 1.726, 1.663], [0.843, 5.974, 3.18], [3.124, 5.975, 5.253], [9.646, 5.965, 8.264], [1.748, 0.883, 8.721], [4.3, 0.857, 7.02], [3.971, 6.672, 10.044], [10.054, 0.376, 3.524]]}}, "run_times": ["a learned potential's quench at 7 K/ps in LAMMPS, 4 melts to a run, 4 runs (400 to 402 atoms): 2,794 to 3,921 s each on 4 vCPUs (AMD EPYC, Intel Xeon).", "a learned potential's quench of 6 small cells in LAMMPS (79 atoms): 232 s on 4 vCPUs (AMD EPYC).", "r²SCAN relaxation, 6 runs (79 atoms): 39 to 70 s each on 16 vCPUs (AMD EPYC, Intel Xeon).", "r²SCAN single point, 6 runs (79 atoms): 7 to 19 s each on 16 vCPUs (AMD EPYC, Intel Xeon).", "HSE06 single point, 6 runs (79 atoms): 16 to 37 s each on 16 vCPUs (AMD EPYC, Intel Xeon)."]}